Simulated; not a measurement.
{"material": "Pm-3m LaMg(110) on F-43m ErAuSn(110)", "family": "metals on semiconductors and insulators", "design": {"substrate": "ErAuSn", "film": "LaMg", "fit": 1}, "method": "One abrupt interface between two stoichiometric slabs in vacuum, at 0 K, with the film strained to the substrate. Indices are on the axes of each space group's standard setting. Each crystal was relaxed beforehand in r²SCAN+rVV10 in VASP. The learned potential PET-MAD ranked its faces and endings, and with D3 chose the arrangement, and but for magnetic metals and some other magnets set the film's thinning and inner displacements and each slab's far face, which DFT holds as they are. r²SCAN+rVV10 in our DFT code (PAW, 480 eV, dipole correction) relaxed up to 6 Å on each side of the interface, and the same atoms of each slab alone, for up to three pairs of endings. The values are those of the pair with the highest work of separation less the cost of its two cuts, which is the potential's less what the bare slabs gain in DFT. Band edges are those of the unstrained bulk crystals in HSE06, plus any spin–orbit shift from r²SCAN in VASP, lined up by the atoms' potentials in each slab's middle, and followed to the interface along any field there.", "check_against_measurements": {"summary": "The barriers were compared with published measurements on 249 pairs, whatever face was measured and with a pair's two barriers related by its measured gap, and were 0.45 eV off for electrons and 0.53 for holes (root mean square), with the largest misses on wide gaps. Their differences between two substrates under one metal beat predicting none, though for electrons only narrowly without the gaps of over 5 eV, but those between two metals on one substrate didn't: they were 0.44 eV off against 0.38, though 70% of those measured at 0.2 eV or more had the right sign. The works were compared with those of 62 pairs, mostly from liquid drops on ceramics or glass and then raised by 28% (the median by which the solid metals' calculated surface energies exceed their liquids' measured surface tensions), and were 0.76 J/m² too high on average, most of all on nitrides, SiC and diamond, and their differences were worse than predicting none (1.04 against 0.54 J/m²). The dipole is unchecked. Where two metals' barriers were calculated to differ by 0.65 eV or more, the measured difference was typically a third of that, so a ranking of metals is the calculation's, and may not hold in real contacts. The 25 electron barriers that were calculated at 0.6 eV or less, with 1.5 eV or more for holes, were 0.5 eV too low on average. About a fifth of the library was added after this comparison: most of its magnets, ordered alloys and semimetals, every crystal of over 24 atoms, and those with Pr, Nd or a noble gas. Eleven electron barriers with those metals, seven of them Cr's, were then 0.77 eV off, or 0.43 without Cr on BN, which was 2.2 eV too low. Three more were stopped unfinished.", "properties": {"electron barrier": {"bar": "missed, with an error in a change of substrate of 0.63 eV, against a bar of 0.40 and 1.31 for predicting no change", "least_change_taken_as_resolved": "0.65 eV"}, "hole barrier": {"bar": "missed, with an error in a change of substrate of 0.80 eV, against a bar of 0.40 and 1.71 for predicting no change", "least_change_taken_as_resolved": "0.8 eV"}}, "failed": {"a barrier's change between two metals on one substrate": "an error of 0.44 eV, against a bar of 0.40 and 0.38 for predicting no change", "work of separation": "an error in a change of 1.04 J/m², against a bar of 0.45 and 0.54 for predicting no change"}}, "known_limit": "Against measurements of liquid metals on crystals with a gap, this method's works of separation did worse than predicting no change. They are those of ideal, clean faces, and can be many times the measured ones, above all on diamond, SiC and nitrides. Where our DFT code holds a lanthanide's 4f shell in the core, it uses pslibrary's PAW files with an added f projector. That projector was set by agreement with VASP, so a repeat in VASP isn't wholly independent.", "warnings": ["The 4f electrons of Er are held in the core, as for a trivalent atom, by pslibrary's PAW files with an added f projector that was set by agreement with VASP.", "Nothing tests how far the two crystals would react in time, or whether this interface could be grown. Other faces, endings or oxygen contents can give very different values."], "caution": "Some of these results are doubtful; see the notes after them.", "substrate": {"formula": "ErAuSn", "space_group": "F-43m", "lattice_lengths_A": [6.618, 6.618, 6.618], "face": "(110)", "cells_in_the_ending": 1, "outer_planes_before_relaxing": "ErAuSn, ErAuSn at 2.3 Å", "on_the_relaxed_bare_face": "each element's outermost atom lies at a depth of 0.0 Å for Sn, 0.2 Å for Er and 0.3 Å for Au", "hse06_gap_eV": 0.03, "r2scan_rvv10_gap_without_spin_orbit_coupling_eV": 0.1, "spin_orbit_coupling_included": true, "bare_ionisation_energy_eV": 3.96, "bare_electron_affinity_eV": 3.93}, "film": {"formula": "LaMg", "space_group": "Pm-3m", "lattice_lengths_A": [3.963, 3.963, 3.963], "face": "(110)", "cells_in_the_ending": 1, "outer_planes_before_relaxing": "LaMg, LaMg at 2.8 Å", "on_the_relaxed_bare_face": "each element's outermost atom lies at a depth of 0.0 Å for Mg and 0.2 Å for La", "note": "The lattice lengths are the unstrained crystal's, and the bare levels the strained film's.", "bare_work_function_eV": 3.35}, "fit": "4 cells of LaMg(110) on 3 of ErAuSn(110), with [001] along [1-1-2], in 92.9 Å² and 130 atoms; the film is strained by +2.2% and +2.2% in the plane and −1.1% along its normal", "values": {"electron_barrier_eV": 0.13, "hole_barrier_eV": -0.11, "work_of_separation_J_per_m2": 2.06, "shortest_distance_across_A": 2.71, "interface_dipole_eV": -0.71}, "standard_errors": {"electron_barrier_eV": 0.2, "hole_barrier_eV": 0.2, "interface_dipole_eV": 0.2}, "definitions": {"electron_barrier_eV": "The substrate's conduction edge less the Fermi level.", "hole_barrier_eV": "The Fermi level less the substrate's valence edge.", "work_of_separation_J_per_m2": "The energy to part the interface into two relaxed slabs, with the film still strained.", "shortest_distance_across_A": "The shortest distance between an atom of the substrate and one of the film.", "interface_dipole_eV": "How far joining raises the film's levels against the substrate's, from where a common vacuum level puts them.", "standard_errors": "Rough allowances for tied endings, a field in a slab, charge in r²SCAN's bands or a semimetal's gap on the k-mesh. They aren't statistical, and leave out the method's own error."}, "search": ["the learned potential PET-MAD, with D3's dispersion, relaxed 32 placings, and has a work of separation of 2.04 J/m² for this one", "ErAuSn ends, before relaxing and in one cell of its face, in ErAuSn, ErAuSn at 2.3 Å", "LaMg ends, before relaxing and in one cell of its face, in LaMg, LaMg at 2.8 Å", "the potential has no spin, and was given Y in place of Er"], "other_endings": [], "bonding": "shortest distance across 2.71 Å (Mg–Au, the film's atom first); contacts within 1.17 times their covalent radii and 0.7 Å of both atoms' shortest: Mg–Au 2.2 per nm² at 2.71–2.77 Å, La–Au 3.2 per nm² at 2.93–3.40 Å, Mg–Sn 1.1 per nm² at 3.19 Å, La–Sn 4.3 per nm² at 3.20–3.70 Å, Mg–Er 4.3 per nm² at 3.29–3.37 Å, La–Er 3.2 per nm² at 3.45–3.75 Å", "structure": {"cell_A": [[4.679, 6.618, 0.0], [-9.359, 6.618, 0.0], [0.0, 0.0, 50.4]], "symbols": "Er Au Sn Er Au Sn Er Au Sn Er Au Sn Er Au Sn Er Au Sn Er Au Sn Er Au Sn Er Au Sn Er Au Sn Er Au Sn Er Au Sn Er Au Sn Er Au Sn Er Au Sn Er Au Sn Er Au Sn Er Au Sn Er Au Sn Er Au Sn Er Au Sn Er Au Sn Er Au Sn Er Au Sn Er Au Sn Er Au Sn Er Au Sn Er Au Sn Er Au Sn Er Au Sn La Mg La Mg La Mg La Mg La Mg La Mg La Mg La Mg La Mg La Mg La Mg La Mg La Mg La Mg La Mg La Mg La Mg La Mg La Mg La Mg", "substrate_atoms": 90, "positions_from_the_learned_potential_A": [[-2.34, 9.95, 7.89], [-4.68, 8.14, 7.86], [-2.34, 6.57, 7.68], [-4.68, 6.65, 10.21], [-7.02, 4.99, 10.25], [-4.68, 9.95, 10.22], [-2.34, 9.93, 12.61], [-4.68, 8.27, 12.61], [-2.34, 6.62, 12.61], [-4.68, 6.62, 14.95], [-7.02, 4.96, 14.95], [-4.68, 9.93, 14.95], [-2.34, 9.93, 17.29], [-4.68, 8.27, 17.29], [-2.34, 6.62, 17.29], [-4.68, 6.62, 19.63], [-7.02, 4.96, 19.63], [-4.68, 9.93, 19.63], [-2.34, 9.93, 21.97], [-4.68, 8.27, 21.97], [-2.34, 6.62, 21.97], [-4.68, 6.62, 24.31], [-2.34, 11.58, 24.31], [-4.68, 9.93, 24.31], [-2.36, 9.98, 26.8], [-4.69, 8.3, 26.66], [-2.34, 6.63, 26.63], [-4.67, 6.36, 28.78], [-2.3, 11.35, 29.49], [-4.83, 9.78, 29.22], [2.34, 3.33, 7.89], [-0.0, 1.53, 7.86], [-7.02, 6.57, 7.68], [0.0, 0.03, 10.21], [2.34, 4.99, 10.25], [-0.0, 3.33, 10.22], [2.34, 3.31, 12.61], [0.0, 1.65, 12.61], [-7.02, 6.62, 12.61], [0.0, 0.0, 14.95], [2.34, 4.96, 14.95], [0.0, 3.31, 14.95], [2.34, 3.31, 17.29], [0.0, 1.65, 17.29], [-7.02, 6.62, 17.29], [0.0, 0.0, 19.63], [2.34, 4.96, 19.63], [0.0, 3.31, 19.63], [2.34, 3.31, 21.97], [0.0, 1.65, 21.97], [-7.02, 6.62, 21.97], [0.0, 0.0, 24.31], [2.34, 4.96, 24.31], [0.0, 3.31, 24.31], [2.34, 3.35, 26.69], [-0.0, 1.68, 26.66], [-7.03, 6.6, 26.65], [-9.19, 6.57, 28.97], [2.4, 5.08, 28.98], [0.13, 3.21, 29.18], [-2.34, 3.33, 7.89], [-0.0, 8.14, 7.86], [2.34, 6.57, 7.68], [0.0, 6.65, 10.21], [-2.34, 4.99, 10.25], [-4.68, 3.33, 10.22], [-2.34, 3.31, 12.61], [0.0, 8.27, 12.61], [2.34, 6.62, 12.61], [0.0, 6.62, 14.95], [-2.34, 4.96, 14.95], [-4.68, 3.31, 14.95], [-2.34, 3.31, 17.29], [0.0, 8.27, 17.29], [2.34, 6.62, 17.29], [0.0, 6.62, 19.63], [-2.34, 4.96, 19.63], [-4.68, 3.31, 19.63], [-2.34, 3.31, 21.97], [0.0, 8.27, 21.97], [2.34, 6.62, 21.97], [0.0, 6.62, 24.31], [-2.34, 4.96, 24.31], [-4.68, 3.31, 24.31], [-2.32, 3.41, 26.83], [0.01, 8.3, 26.66], [2.35, 6.66, 26.65], [-0.14, 6.41, 28.92], [-2.42, 4.71, 29.6], [-0.03, 9.59, 29.21], [-2.68, 8.32, 42.69], [0.83, 8.33, 42.72], [-0.35, 6.68, 40.03], [-1.52, 9.99, 40.05], [-2.7, 8.34, 37.28], [0.81, 8.34, 37.28], [-0.19, 6.66, 34.62], [-1.62, 9.85, 34.4], [-2.71, 8.46, 31.28], [0.63, 7.99, 31.78], [2.0, 5.02, 42.69], [-3.85, 11.63, 42.72], [-5.03, 9.98, 40.03], [3.16, 6.68, 40.05], [1.98, 5.03, 37.28], [-3.87, 11.64, 37.28], [-5.08, 9.88, 34.49], [3.26, 6.55, 34.57], [2.26, 4.59, 31.84], [-3.66, 11.77, 31.88], [-5.02, 5.02, 42.69], [-1.51, 5.02, 42.72], [-2.69, 3.37, 40.03], [-3.86, 6.68, 40.05], [-5.04, 5.03, 37.28], [-1.53, 5.03, 37.28], [-2.69, 3.3, 34.58], [-3.62, 6.75, 34.41], [-4.71, 4.79, 31.91], [-1.28, 5.28, 31.96], [-0.34, 1.71, 42.69], [-6.19, 8.33, 42.72], [-7.37, 6.68, 40.03], [0.82, 3.37, 40.05], [-0.36, 1.72, 37.28], [-6.21, 8.34, 37.28], [-7.27, 6.74, 34.56], [0.77, 3.36, 34.59], [-0.71, 1.84, 31.98], [-6.31, 7.84, 31.4]], "relaxed_positions_A": [[-2.34, 9.95, 7.89], [-4.68, 8.14, 7.86], [-2.34, 6.57, 7.68], [-4.68, 6.65, 10.21], [-7.02, 4.99, 10.25], [-4.68, 9.95, 10.22], [-2.34, 9.93, 12.61], [-4.68, 8.27, 12.61], [-2.34, 6.62, 12.61], [-4.68, 6.62, 14.95], [-7.02, 4.96, 14.95], [-4.68, 9.93, 14.95], [-2.34, 9.93, 17.29], [-4.68, 8.27, 17.29], [-2.34, 6.62, 17.29], [-4.68, 6.62, 19.63], [-7.02, 4.96, 19.63], [-4.68, 9.93, 19.63], [-2.34, 9.93, 21.97], [-4.68, 8.27, 21.97], [-2.34, 6.62, 21.97], [-4.68, 6.62, 24.31], [-2.34, 11.58, 24.31], [-4.68, 9.93, 24.31], [-2.37, 9.96, 26.77], [-4.68, 8.3, 26.62], [-2.33, 6.6, 26.65], [-4.73, 6.42, 28.77], [-2.32, 11.39, 29.34], [-4.83, 9.81, 29.18], [2.34, 3.33, 7.89], [-0.0, 1.53, 7.86], [-7.02, 6.57, 7.68], [0.0, 0.03, 10.21], [2.34, 4.99, 10.25], [-0.0, 3.33, 10.22], [2.34, 3.31, 12.61], [0.0, 1.65, 12.61], [-7.02, 6.62, 12.61], [0.0, 0.0, 14.95], [2.34, 4.96, 14.95], [0.0, 3.31, 14.95], [2.34, 3.31, 17.29], [0.0, 1.65, 17.29], [-7.02, 6.62, 17.29], [0.0, 0.0, 19.63], [2.34, 4.96, 19.63], [0.0, 3.31, 19.63], [2.34, 3.31, 21.97], [0.0, 1.65, 21.97], [-7.02, 6.62, 21.97], [0.0, 0.0, 24.31], [2.34, 4.96, 24.31], [0.0, 3.31, 24.31], [2.36, 3.37, 26.67], [0.02, 1.7, 26.61], [-7.03, 6.6, 26.62], [-9.19, 6.59, 28.89], [2.44, 5.13, 28.92], [0.14, 3.26, 29.12], [-2.34, 3.33, 7.89], [-0.0, 8.14, 7.86], [2.34, 6.57, 7.68], [0.0, 6.65, 10.21], [-2.34, 4.99, 10.25], [-4.68, 3.33, 10.22], [-2.34, 3.31, 12.61], [0.0, 8.27, 12.61], [2.34, 6.62, 12.61], [0.0, 6.62, 14.95], [-2.34, 4.96, 14.95], [-4.68, 3.31, 14.95], [-2.34, 3.31, 17.29], [0.0, 8.27, 17.29], [2.34, 6.62, 17.29], [0.0, 6.62, 19.63], [-2.34, 4.96, 19.63], [-4.68, 3.31, 19.63], [-2.34, 3.31, 21.97], [0.0, 8.27, 21.97], [2.34, 6.62, 21.97], [0.0, 6.62, 24.31], [-2.34, 4.96, 24.31], [-4.68, 3.31, 24.31], [-2.33, 3.36, 26.75], [-0.0, 8.29, 26.62], [2.36, 6.68, 26.59], [-0.04, 6.47, 28.9], [-2.41, 4.92, 29.29], [0.01, 9.64, 29.1], [-2.74, 8.31, 42.7], [0.77, 8.31, 42.73], [-0.41, 6.66, 40.04], [-1.58, 9.97, 40.05], [-2.76, 8.32, 37.28], [0.75, 8.32, 37.28], [-0.26, 6.57, 34.53], [-1.64, 9.8, 34.37], [-2.71, 8.37, 31.25], [0.64, 7.98, 31.74], [1.94, 5.0, 42.7], [-3.91, 11.62, 42.73], [-5.09, 9.97, 40.04], [3.1, 6.66, 40.05], [1.92, 5.01, 37.28], [-3.93, 11.63, 37.28], [-5.08, 9.89, 34.46], [3.2, 6.58, 34.59], [2.2, 4.64, 31.79], [-3.66, 11.7, 31.75], [-5.08, 5.0, 42.7], [-1.57, 5.0, 42.73], [-2.75, 3.35, 40.04], [-3.92, 6.66, 40.05], [-5.1, 5.01, 37.28], [-1.59, 5.01, 37.28], [-2.74, 3.35, 34.55], [-3.69, 6.73, 34.39], [-4.72, 4.76, 31.78], [-1.32, 5.19, 31.75], [-0.4, 1.69, 42.7], [-6.25, 8.31, 42.73], [-7.43, 6.66, 40.04], [0.76, 3.35, 40.05], [-0.42, 1.7, 37.28], [-6.27, 8.32, 37.28], [-7.3, 6.62, 34.53], [0.76, 3.27, 34.58], [-0.7, 1.77, 31.88], [-6.31, 7.86, 31.37]], "largest_force_eV_per_A": 0.071}, "notes_on_the_results": {"warnings": ["Alone, the slab of ErAuSn has states deep in its gap, as a face that isn't fully reconstructed does. Its bare levels, the dipole and the work may therefore be far from a real surface's, and so may the line-up where the crystals hardly bond.", "r²SCAN all but closes ErAuSn's gap, so its edges are less sure.", "The Fermi level has reached r²SCAN's own conduction band, whose carriers hold it back, so the barriers are less sure. The edges are read just behind the relaxed atoms.", "A negative barrier's size isn't reliable, since the edges were corrected after the charge had settled, and the k-mesh misses the band's extremum. It means that there is little or no barrier, and that the other is about the gap."]}, "run_times": ["structure search with the learned potential PET-MAD and D3 (130 atoms): 128 s on 16 vCPUs (Intel Xeon).", "r²SCAN+rVV10 potentials and edges of a bulk crystal in our DFT code (3 atoms): 11 s on 16 vCPUs (AMD EPYC).", "HSE06 band edges of a bulk crystal in our DFT code (3 atoms): 78 s on 16 vCPUs (Intel Xeon).", "r²SCAN+rVV10 relaxation of a slab in our DFT code, 2 runs (90 to 130 atoms): 199 to 422 s each on 16 vCPUs (AMD EPYC).", "r²SCAN+rVV10 single point of a slab in our DFT code (130 atoms): 325 s on 60 vCPUs (AMD EPYC).", "r²SCAN+rVV10 single point of a slab in our DFT code (90 atoms): 110 s on 16 vCPUs (AMD EPYC).", "r²SCAN+rVV10 relaxation of a slab in our DFT code (40 atoms): 153 s on 16 vCPUs (AMD EPYC).", "r²SCAN+rVV10 single point of a slab in our DFT code (40 atoms): 130 s on 16 vCPUs (AMD EPYC)."]}